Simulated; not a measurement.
{"formula": "BaRuZn3", "space_group": "Imma", "property": "Bader charges", "method": {"name": "r²SCAN, with Bader's analysis of the density", "program": "our DFT code", "known_error": "In our tests on over 100 crystals, our DFT code's and VASP's mean charges of an element differed by 0.01 e in the median, and by about 0.3 e at most, in perchlorates, where our DFT code's match a calculation with all the electrons."}, "notes": ["A Bader charge is not an oxidation state: in a salt it's usually smaller, and in an alloy it also counts how the atoms share the space.", "Our own script averages the atoms' charges, and gives any maximum of the density on a bond between two like atoms of a non-metal or metalloid to those atoms.", "Electrons between the atoms, as in an electride, count as an atom's unless the density has a maximum there."], "structure": {"cell": {"a": 6.67, "b": 9.507, "c": 7.004}, "sites": [["Ba", "4e", 0, 0.25, 0.4089], ["Ru", "4a", 0, 0, 0], ["Zn", "4e", 0, 0.25, 0.9135], ["Zn", "8g", 0.25, 0.5482, 0.25]], "relaxed_in": "r²SCAN", "starting_structure": "a guess, made by putting other elements into another crystal's structure, and relaxing or resizing it with learned potentials"}, "values": {"mean_charges_e": {"Ba": 1.29, "Ru": -0.94, "Zn": -0.12}, "mean_basin_volumes_Å3": {"Ba": 27.6, "Ru": 24.0, "Zn": 19.8}}, "ground_state": {"method": "r²SCAN", "program": "our DFT code", "energy_above_hull_meV_per_atom": 5, "magnetic_order": "none"}, "run_times": {"this_property": ["Our DFT code, r²SCAN single point with Bader charges (10 atoms, 400 k-points): 41 s on 4 vCPUs (AMD EPYC)."]}}